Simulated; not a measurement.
{"series": "The cleavage of wurtzite GaN, with H between sites, 1 in 2 cells", "what_changes": "the plane", "about": "These values are gathered from the members' own records, and the series may have further members that aren't given here. A pair of members is compared in the methods that have both. The methods disagree on it if two put it in opposite orders, each by more than any stated margin, and it's otherwise too close to tell if one is within that margin. Signs are counted likewise. A percentage is null where the mean size is within the margin. Agreement between methods doesn't show that they're right.", "quantities": [{"quantity": "the change in the relaxed work of separation, in eV for each guest", "methods_and_checks": ["The work of separation is the energy to part the crystal at a cut, per unit area, and so is the sum of the two new faces' energies. The rigid one moves the two sides apart with no atom relaxed, and the traction is its slope with the opening. The relaxed work's change for each guest is the guest's energy on the new face less that in the crystal, which is the segregation energy in Rice and Wang's theory of embrittlement. A negative one weakens the crystal. The number of guests is fixed, as in a fast fracture, and every cell is neutral. r²SCAN relaxed a member in VASP 6.6.1 (a patched build), and any other functional is a single point on its structures, strained to its own lattice but for HSE06 and r²SCAN+rVV10. Values of this sort haven't been checked against measurements."], "members": [{"member": "(0 0 0 1)", "note": "From either of two starts, a single point for PBEsol's value kept under half the moments of the state that it repeats, so it may be another magnetic state's. The clean slab's relaxation reaches its held middle, whose bonds changed by up to 2.8% and whose forces reach 0.9 eV/Å. So a thicker slab may give a lower work. The clean slab relaxed without the dipole correction, though its faces' levels differ by 1.8 eV. With it its ions would move a little, and those levels with them. The cut's two faces differ, and charge or a field can pass between them through so thin a slab. The work may then depend on its thickness. The rigid cut has no gap, as is usual for a polar cut, whose work may be much lower with a stepped cut in a larger cell than was searched.", "r2SCAN": -4.9, "PBEsol": -4.89, "r2SCAN+rVV10": -4.95, "HSE06": -5.15}, {"member": "(1 0 -1 0)", "r2SCAN": -3.51, "PBEsol": -3.2, "r2SCAN+rVV10": -3.55, "HSE06": -3.65}], "agreement": {"margin": 0.03, "all methods": {"on_each_member's_sign": {"agree": 2, "disagree": 0}, "on_each_pair's_order": {"agree": 1, "disagree": 0}}, "PBEsol against r2SCAN": {"on_each_member's_sign": {"agree": 2, "disagree": 0}, "on_each_pair's_order": {"agree": 1, "disagree": 0}, "mean_difference": 0.16, "mean_absolute_difference_as_percent_of_the_mean_size": 3.8, "mean_absolute_difference_in_changes_between_members_as_percent_of_their_mean_size": 21.6}, "r2SCAN+rVV10 against r2SCAN": {"on_each_member's_sign": {"agree": 2, "disagree": 0}, "on_each_pair's_order": {"agree": 1, "disagree": 0}, "mean_difference": -0.045, "mean_absolute_difference_as_percent_of_the_mean_size": 1.1, "mean_absolute_difference_in_changes_between_members_as_percent_of_their_mean_size": 0.7}, "HSE06 against r2SCAN": {"on_each_member's_sign": {"agree": 2, "disagree": 0}, "on_each_pair's_order": {"agree": 1, "disagree": 0}, "mean_difference": -0.195, "mean_absolute_difference_as_percent_of_the_mean_size": 4.6, "mean_absolute_difference_in_changes_between_members_as_percent_of_their_mean_size": 7.9}}}, {"quantity": "the change in the peak of the rigid traction, in per cent", "methods_and_checks": ["The work of separation is the energy to part the crystal at a cut, per unit area, and so is the sum of the two new faces' energies. The rigid one moves the two sides apart with no atom relaxed, and the traction is its slope with the opening. The relaxed work's change for each guest is the guest's energy on the new face less that in the crystal, which is the segregation energy in Rice and Wang's theory of embrittlement. A negative one weakens the crystal. The number of guests is fixed, as in a fast fracture, and every cell is neutral. r²SCAN relaxed a member in VASP 6.6.1 (a patched build), and any other functional is a single point on its structures, strained to its own lattice but for HSE06 and r²SCAN+rVV10. Values of this sort haven't been checked against measurements."], "members": [{"member": "(0 0 0 1)", "note": "From either of two starts, a single point for PBEsol's value kept under half the moments of the state that it repeats, so it may be another magnetic state's. The clean slab's relaxation reaches its held middle, whose bonds changed by up to 2.8% and whose forces reach 0.9 eV/Å. So a thicker slab may give a lower work. The clean slab relaxed without the dipole correction, though its faces' levels differ by 1.8 eV. With it its ions would move a little, and those levels with them. The cut's two faces differ, and charge or a field can pass between them through so thin a slab. The work may then depend on its thickness. The rigid cut has no gap, as is usual for a polar cut, whose work may be much lower with a stepped cut in a larger cell than was searched.", "r2SCAN": -63.3, "PBEsol": -63.2, "r2SCAN+rVV10": -61.9}, {"member": "(1 0 -1 0)", "r2SCAN": -25.9, "PBEsol": -27.1, "r2SCAN+rVV10": -25.3}], "agreement": {"margin": 1.0, "all methods": {"on_each_member's_sign": {"agree": 2, "disagree": 0}, "on_each_pair's_order": {"agree": 1, "disagree": 0}}, "PBEsol against r2SCAN": {"on_each_member's_sign": {"agree": 2, "disagree": 0}, "on_each_pair's_order": {"agree": 1, "disagree": 0}, "mean_difference": -0.55, "mean_absolute_difference_as_percent_of_the_mean_size": 1.5, "mean_absolute_difference_in_changes_between_members_as_percent_of_their_mean_size": 3.5}, "r2SCAN+rVV10 against r2SCAN": {"on_each_member's_sign": {"agree": 2, "disagree": 0}, "on_each_pair's_order": {"agree": 1, "disagree": 0}, "mean_difference": 1.0, "mean_absolute_difference_as_percent_of_the_mean_size": 2.2, "mean_absolute_difference_in_changes_between_members_as_percent_of_their_mean_size": 2.1}}}]}